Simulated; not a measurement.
{"material": "Fm-3m SrCl₂(111) on Fm-3m CdF₂(111)", "family": "junctions of semiconductors and insulators", "design": {"substrate": "CdF2", "film": "SrCl2", "fit": 1}, "method": "One abrupt interface between two stoichiometric slabs in vacuum, at 0 K, with the film strained to the substrate. Indices are on the axes of each space group's standard setting. Each crystal was relaxed beforehand in r²SCAN+rVV10 in VASP. The learned potential PET-MAD ranked its faces and endings, and with D3 chose the arrangement, and but for magnetic metals and some other magnets set the film's thinning and inner displacements and each slab's far face, which DFT holds as they are. r²SCAN+rVV10 in our DFT code (PAW, 480 eV, dipole correction) relaxed up to 6 Å on each side of the interface, and the same atoms of each slab alone, for up to three pairs of endings. The values are those of the pair with the highest work of separation less the cost of its two cuts, which is the potential's less what the bare slabs gain in DFT. Band edges are those of the unstrained bulk crystals in HSE06, plus any spin–orbit shift from r²SCAN in VASP, lined up by the atoms' potentials in each slab's middle, and followed to the interface along any field there.", "check_against_measurements": {"summary": "The valence offsets were compared with published measurements on 103 pairs, whatever face was measured, and the conduction offsets on 40, many of them derived from measured gaps. They were 0.91 and 0.93 eV off (root mean square). Half of the valence offsets were within 0.38 eV, but 19 missed by over 1 eV, and the worst by 3.9 eV. Sorted afterwards, those with a face that is said to be made neutral by a partly filled plane, or with a warning of a field, did no better than predicting no change, and those with a gap of over 6 eV were about 1.2 eV off. The work and the dipole are unchecked. About a fifth of the library was added after this comparison: most of its magnets, ordered alloys and semimetals, every crystal of over 24 atoms, and those with Pr, Nd or a noble gas.", "properties": {"valence offset": {"bar": "missed, with a mean error in a change of 0.92 eV, against a bar of 0.35 and 1.76 for predicting no change", "least_change_taken_as_resolved": "0.95 eV"}, "conduction offset": {"bar": "missed, with a mean error in a change of 0.70 eV, against a bar of 0.35 and 1.42 for predicting no change", "least_change_taken_as_resolved": "0.95 eV"}}}, "known_limit": "Our DFT code often warns that a k-mesh, which is shifted off Γ, lacks the crystal's symmetry. For 107 bulk crystals with that warning, the HSE06 gaps were within 0.1 eV of VASP's. Its effect on the slabs is untested.", "warnings": ["Nothing tests how far the two crystals would react in time, or whether this interface could be grown. Other faces, endings or oxygen contents can give very different values."], "caution": "Some of these results are doubtful; see the notes after them.", "substrate": {"formula": "CdF2", "space_group": "Fm-3m", "lattice_lengths_A": [5.378, 5.378, 5.378], "face": "(111)", "cells_in_the_ending": 1, "outer_planes_before_relaxing": "F, Cd at 0.8 Å, F at 1.6 Å", "on_the_relaxed_bare_face": "each element's outermost atom lies at a depth of 0.0 Å for F and 0.8 Å for Cd", "hse06_gap_eV": 5.22, "r2scan_rvv10_gap_without_spin_orbit_coupling_eV": 3.74, "spin_orbit_coupling_included": true, "bare_ionisation_energy_eV": 9.6, "bare_electron_affinity_eV": 4.38}, "film": {"formula": "SrCl2", "space_group": "Fm-3m", "lattice_lengths_A": [6.962, 6.962, 6.962], "face": "(111)", "cells_in_the_ending": 1, "outer_planes_before_relaxing": "Cl, Sr at 1.0 Å, Cl at 2.0 Å", "on_the_relaxed_bare_face": "each element's outermost atom lies at a depth of 0.0 Å for Cl and 1.0 Å for Sr", "note": "The lattice lengths are the unstrained crystal's, and the bare levels the strained film's.", "hse06_gap_eV": 6.65, "r2scan_rvv10_gap_without_spin_orbit_coupling_eV": 5.85, "spin_orbit_coupling_included": true, "bare_ionisation_energy_eV": 7.98, "bare_electron_affinity_eV": 1.33}, "fit": "4 cells of SrCl₂(111) on 7 of CdF₂(111), with [01-1] along [2-31], in 87.7 Å² and 186 atoms; the film is strained by +2.2% and +2.2% in the plane and −2.4% along its normal", "values": {"valence_offset_eV": 1.65, "conduction_offset_eV": 3.07, "work_of_separation_J_per_m2": 0.6, "shortest_distance_across_A": 2.41, "interface_dipole_eV": 0.03, "alignment": "staggered (type II), with the lower conduction edge in CdF₂ and the higher valence edge in SrCl₂"}, "standard_errors": {}, "definitions": {"valence_offset_eV": "The film's valence edge less the substrate's.", "conduction_offset_eV": "The film's conduction edge less the substrate's.", "work_of_separation_J_per_m2": "The energy to part the interface into two relaxed slabs, with the film still strained.", "shortest_distance_across_A": "The shortest distance between an atom of the substrate and one of the film.", "interface_dipole_eV": "How far joining raises the film's levels against the substrate's, from where a common vacuum level puts them."}, "search": ["the learned potential PET-MAD, with D3's dispersion, relaxed 32 placings, and has a work of separation of 0.71 J/m² for this one", "CdF₂ ends, before relaxing and in one cell of its face, in F, Cd at 0.8 Å, F at 1.6 Å", "SrCl₂ ends, before relaxing and in one cell of its face, in Cl, Sr at 1.0 Å, Cl at 2.0 Å"], "other_endings": [], "bonding": "shortest distance across 2.41 Å (Sr–F, the film's atom first); contacts within 1.17 times their covalent radii and 0.7 Å of both atoms' shortest: Sr–F 4.6 per nm² at 2.41–2.76 Å, Cl–Cd 3.4 per nm² at 2.59 Å", "structure": {"cell_A": [[-1.902, 9.881, 0.0], [-7.606, -6.587, 0.0], [0.0, 0.0, 50.4]], "symbols": "F Cd F F Cd F F Cd F F Cd F F Cd F F Cd F F Cd F F Cd F F Cd F F Cd F F Cd F F Cd F F Cd F F Cd F F Cd F F Cd F F Cd F F Cd F F Cd F F Cd F F Cd F F Cd F F Cd F F Cd F F Cd F F Cd F F Cd F F Cd F F Cd F F Cd F F Cd F F Cd F F Cd F F Cd F F Cd F F Cd F F Cd F F Cd F F Cd F F Cd F F Cd F F Cd F Cl Sr Cl Cl Sr Cl Cl Sr Cl Cl Sr Cl Cl Sr Cl Cl Sr Cl Cl Sr Cl Cl Sr Cl Cl Sr Cl Cl Sr Cl Cl Sr Cl Cl Sr Cl Cl Sr Cl Cl Sr Cl Cl Sr Cl Cl Sr Cl Cl Sr Cl Cl Sr Cl Cl Sr Cl Cl Sr Cl", "substrate_atoms": 126, "positions_from_the_learned_potential_A": [[-7.6, 0.0, 6.96], [-3.8, -2.19, 7.74], [-5.7, -1.1, 8.54], [-3.8, -2.19, 10.08], [-5.7, -1.1, 10.84], [-7.61, -0.0, 11.62], [-5.7, -1.1, 13.16], [-7.61, -0.0, 13.94], [-3.8, -2.2, 14.72], [-7.61, -0.0, 16.27], [-3.8, -2.2, 17.05], [-5.7, -1.1, 17.82], [-3.81, -2.17, 19.39], [-5.66, -1.09, 20.13], [-7.47, -0.03, 20.97], [-5.49, -1.18, 22.59], [-5.69, -3.41, 23.16], [-3.95, -3.32, 24.55], [-7.6, -6.58, 6.96], [-5.7, 1.1, 7.74], [-7.6, 2.2, 8.54], [-5.7, 1.1, 10.08], [-7.61, 2.2, 10.84], [-1.9, 9.88, 11.62], [-7.61, 2.2, 13.16], [-7.61, -6.59, 13.94], [-5.7, 1.1, 14.72], [-7.61, -6.59, 16.27], [-5.7, 1.1, 17.05], [-7.61, 2.2, 17.82], [-5.7, 1.1, 19.36], [-7.62, 2.15, 20.13], [-1.94, 9.83, 20.92], [-7.79, 2.05, 22.6], [-7.48, -0.12, 23.27], [-5.71, 1.1, 24.15], [-5.7, 3.3, 6.96], [-1.9, 1.1, 7.74], [-3.8, 2.2, 8.54], [-1.9, 1.1, 10.08], [-3.8, 2.2, 10.84], [-5.71, 3.29, 11.62], [-3.8, 2.2, 13.16], [-5.7, 3.29, 13.94], [-1.9, 1.1, 14.72], [-5.7, 3.29, 16.27], [-1.9, 1.1, 17.05], [-3.8, 2.2, 17.82], [-1.91, 1.11, 19.4], [-3.83, 2.23, 20.13], [-5.8, 3.19, 20.97], [-3.84, 2.43, 22.6], [-3.77, 0.17, 23.27], [-1.89, 1.2, 23.94], [-5.7, -3.29, 6.96], [-3.8, 4.39, 7.74], [-5.7, 5.49, 8.54], [-3.8, 4.39, 10.08], [-5.7, 5.49, 10.84], [-5.71, -3.29, 11.62], [-5.7, 5.49, 13.16], [-5.7, -3.29, 13.94], [-3.8, 4.39, 14.72], [-5.7, -3.29, 16.27], [-3.8, 4.39, 17.05], [-5.7, 5.49, 17.82], [-3.83, 4.37, 19.39], [-5.68, 5.46, 20.13], [-5.64, -3.31, 20.92], [-5.5, 5.33, 22.42], [-5.87, 3.24, 23.27], [-2.77, 4.83, 24.55], [-1.9, 3.3, 6.96], [-7.6, 4.39, 7.74], [-7.6, -4.39, 8.54], [-7.61, 4.39, 10.08], [-7.61, -4.39, 10.84], [-1.9, 3.29, 11.62], [-7.61, -4.39, 13.16], [-1.9, 3.29, 13.94], [-7.61, 4.39, 14.72], [-1.9, 3.29, 16.27], [-7.61, 4.39, 17.05], [-7.61, -4.39, 17.82], [-7.61, 4.38, 19.4], [-7.61, -4.39, 20.08], [-1.93, 3.35, 20.92], [-7.6, -4.4, 22.35], [-0.1, 0.04, 23.17], [-7.7, 4.34, 23.95], [-3.8, 6.59, 6.96], [-7.6, -2.19, 7.74], [-1.9, 5.49, 8.54], [-7.61, -2.19, 10.08], [-1.9, 5.49, 10.84], [-3.8, 6.59, 11.62], [-1.9, 5.49, 13.16], [-3.8, 6.59, 13.94], [-7.61, -2.2, 14.72], [-3.8, 6.59, 16.27], [-7.61, -2.2, 17.05], [-1.9, 5.49, 17.82], [-7.59, -2.2, 19.4], [-1.89, 5.52, 20.13], [-3.8, 6.58, 20.88], [-1.87, 5.74, 22.42], [-1.81, 3.36, 23.17], [-7.52, -2.26, 23.95], [-3.8, 0.0, 6.96], [-1.9, 7.69, 7.74], [-1.9, -1.1, 8.54], [-1.9, 7.69, 10.08], [-1.9, -1.1, 10.84], [-3.8, -0.0, 11.62], [-1.9, -1.1, 13.16], [-3.8, 0.0, 13.94], [-1.9, 7.69, 14.72], [-3.8, 0.0, 16.27], [-1.9, 7.69, 17.05], [-1.9, -1.1, 17.82], [-1.87, 7.67, 19.39], [-1.93, -1.11, 20.13], [-3.84, 0.13, 20.97], [-2.14, -1.2, 22.42], [-3.81, 6.59, 23.34], [-2.81, 8.36, 24.55], [-7.62, -4.4, 43.44], [-2.86, 1.63, 42.4], [-0.96, -0.57, 41.47], [-2.86, 1.64, 39.45], [-0.96, -0.56, 38.51], [-7.61, -4.4, 37.56], [-0.96, -0.56, 35.54], [-7.61, -4.4, 34.59], [-2.86, 1.64, 33.64], [-7.61, -4.4, 31.62], [-2.86, 1.64, 30.67], [-1.01, -0.56, 29.75], [-2.92, 1.77, 27.79], [-1.04, -0.51, 26.71], [-7.62, -4.4, 26.06], [-4.76, 3.83, 43.44], [-7.61, 3.27, 42.4], [-5.71, 1.08, 41.47], [-7.61, 3.28, 39.45], [-5.71, 1.09, 38.51], [-4.76, 3.83, 37.56], [-5.71, 1.09, 35.54], [-4.76, 3.83, 34.59], [-7.61, 3.28, 33.64], [-4.76, 3.83, 31.62], [-7.61, 3.29, 30.67], [-5.71, 1.09, 29.82], [-7.7, 3.16, 27.78], [-5.71, 1.09, 26.78], [-5.05, 3.68, 25.72], [-8.57, 0.54, 43.44], [-3.81, 6.57, 42.4], [-1.91, 4.37, 41.47], [-3.81, 6.58, 39.45], [-1.91, 4.38, 38.51], [-8.56, 0.54, 37.56], [-1.91, 4.38, 35.54], [-8.56, 0.54, 34.59], [-3.81, 6.58, 33.64], [-8.56, 0.54, 31.62], [-3.81, 6.58, 30.67], [-1.89, 4.43, 29.75], [-3.82, 6.58, 27.63], [-1.82, 4.43, 26.71], [-8.28, 0.37, 25.72], [-3.81, -1.11, 43.44], [-6.66, -1.67, 42.4], [-4.76, -3.86, 41.47], [-6.66, -1.66, 39.45], [-4.76, -3.85, 38.51], [-3.81, -1.11, 37.56], [-4.76, -3.85, 35.54], [-3.81, -1.11, 34.59], [-6.66, -1.66, 33.64], [-3.81, -1.11, 31.62], [-6.66, -1.66, 30.67], [-4.73, -3.89, 29.75], [-6.51, -1.67, 27.78], [-4.77, -3.95, 26.71], [-3.8, -0.76, 25.71]], "relaxed_positions_A": [[-7.6, 0.0, 6.96], [-3.8, -2.19, 7.74], [-5.7, -1.1, 8.54], [-3.8, -2.19, 10.08], [-5.7, -1.1, 10.84], [-7.61, -0.0, 11.62], [-5.7, -1.1, 13.16], [-7.61, 0.0, 13.94], [-3.8, -2.2, 14.72], [-7.61, 0.0, 16.27], [-3.8, -2.2, 17.05], [-5.7, -1.1, 17.82], [-3.83, -2.15, 19.36], [-5.66, -1.1, 20.16], [-7.48, -0.06, 20.96], [-5.47, -1.2, 22.55], [-5.7, -3.4, 23.18], [-3.99, -3.35, 24.59], [-7.6, -6.58, 6.96], [-5.7, 1.1, 7.74], [-7.6, 2.2, 8.54], [-5.7, 1.1, 10.08], [-7.61, 2.2, 10.84], [-1.9, 9.88, 11.62], [-7.61, 2.2, 13.16], [-7.61, -6.59, 13.94], [-5.7, 1.1, 14.72], [-7.61, -6.59, 16.27], [-5.7, 1.1, 17.05], [-7.61, 2.2, 17.82], [-5.71, 1.1, 19.35], [-7.63, 2.16, 20.16], [-1.97, 9.84, 20.92], [-7.82, 2.04, 22.55], [-7.49, -0.09, 23.26], [-5.71, 1.1, 24.08], [-5.7, 3.3, 6.96], [-1.9, 1.1, 7.74], [-3.8, 2.2, 8.54], [-1.9, 1.1, 10.08], [-3.8, 2.2, 10.84], [-5.71, 3.29, 11.62], [-3.8, 2.2, 13.16], [-5.7, 3.29, 13.94], [-1.9, 1.1, 14.72], [-5.7, 3.29, 16.27], [-1.9, 1.1, 17.05], [-3.8, 2.2, 17.82], [-1.91, 1.12, 19.38], [-3.83, 2.24, 20.16], [-5.82, 3.21, 20.96], [-3.83, 2.45, 22.55], [-3.78, 0.14, 23.26], [-1.92, 1.18, 23.84], [-5.7, -3.29, 6.96], [-3.8, 4.39, 7.74], [-5.7, 5.49, 8.54], [-3.8, 4.39, 10.08], [-5.7, 5.49, 10.84], [-5.71, -3.29, 11.62], [-5.7, 5.49, 13.16], [-5.7, -3.29, 13.94], [-3.8, 4.39, 14.72], [-5.7, -3.29, 16.27], [-3.8, 4.39, 17.05], [-5.7, 5.49, 17.82], [-3.83, 4.34, 19.36], [-5.67, 5.46, 20.15], [-5.63, -3.33, 20.92], [-5.39, 5.35, 22.43], [-5.84, 3.24, 23.27], [-2.72, 4.8, 24.59], [-1.9, 3.3, 6.96], [-7.6, 4.39, 7.74], [-7.6, -4.39, 8.54], [-7.61, 4.39, 10.08], [-7.61, -4.39, 10.84], [-1.9, 3.29, 11.62], [-7.61, -4.39, 13.16], [-1.9, 3.29, 13.94], [-7.61, 4.39, 14.72], [-1.9, 3.29, 16.27], [-7.61, 4.39, 17.05], [-7.61, -4.39, 17.82], [-7.62, 4.38, 19.38], [-7.61, -4.39, 20.1], [-1.91, 3.38, 20.92], [-7.6, -4.39, 22.33], [-0.09, 0.05, 23.19], [-7.67, 4.34, 23.85], [-3.8, 6.59, 6.96], [-7.6, -2.19, 7.74], [-1.9, 5.49, 8.54], [-7.61, -2.19, 10.08], [-1.9, 5.49, 10.84], [-3.8, 6.59, 11.62], [-1.9, 5.49, 13.16], [-3.8, 6.59, 13.94], [-7.61, -2.2, 14.72], [-3.8, 6.59, 16.27], [-7.61, -2.2, 17.05], [-1.9, 5.49, 17.82], [-7.59, -2.2, 19.38], [-1.89, 5.53, 20.15], [-3.8, 6.59, 20.72], [-1.94, 5.83, 22.43], [-1.81, 3.35, 23.18], [-7.53, -2.23, 23.85], [-3.8, 0.0, 6.96], [-1.9, 7.69, 7.74], [-1.9, -1.1, 8.54], [-1.9, 7.69, 10.08], [-1.9, -1.1, 10.84], [-3.8, -0.0, 11.62], [-1.9, -1.1, 13.16], [-3.8, 0.0, 13.94], [-1.9, 7.69, 14.72], [-3.8, 0.0, 16.27], [-1.9, 7.69, 17.05], [-1.9, -1.1, 17.82], [-1.85, 7.69, 19.36], [-1.94, -1.11, 20.15], [-3.82, 0.14, 20.96], [-2.19, -1.31, 22.43], [-3.8, 6.59, 23.52], [-2.8, 8.42, 24.59], [-7.61, -4.4, 43.47], [-2.86, 1.63, 42.44], [-0.96, -0.56, 41.5], [-2.86, 1.64, 39.49], [-0.96, -0.56, 38.55], [-7.61, -4.4, 37.6], [-0.96, -0.56, 35.58], [-7.61, -4.4, 34.63], [-2.86, 1.64, 33.67], [-7.61, -4.4, 31.65], [-2.86, 1.64, 30.7], [-1.01, -0.57, 29.75], [-2.89, 1.78, 27.76], [-1.05, -0.47, 26.78], [-7.61, -4.4, 25.9], [-4.76, 3.83, 43.47], [-7.61, 3.28, 42.44], [-5.71, 1.08, 41.5], [-7.61, 3.29, 39.49], [-5.71, 1.09, 38.55], [-4.76, 3.84, 37.6], [-5.71, 1.09, 35.58], [-4.76, 3.84, 34.63], [-7.61, 3.29, 33.67], [-4.76, 3.84, 31.65], [-7.61, 3.29, 30.7], [-5.71, 1.09, 29.79], [-7.72, 3.19, 27.76], [-5.71, 1.09, 26.84], [-5.06, 3.66, 25.7], [-8.56, 0.54, 43.47], [-3.81, 6.57, 42.44], [-1.91, 4.38, 41.5], [-3.81, 6.58, 39.49], [-1.91, 4.39, 38.55], [-8.56, 0.54, 37.6], [-1.91, 4.38, 35.58], [-8.56, 0.54, 34.63], [-3.81, 6.58, 33.67], [-8.56, 0.54, 31.65], [-3.81, 6.58, 30.7], [-1.89, 4.44, 29.75], [-3.81, 6.58, 27.57], [-1.79, 4.43, 26.78], [-8.26, 0.37, 25.69], [-3.81, -1.11, 43.47], [-6.66, -1.66, 42.44], [-4.76, -3.86, 41.5], [-6.66, -1.65, 39.49], [-4.76, -3.85, 38.55], [-3.81, -1.1, 37.6], [-4.76, -3.85, 35.58], [-3.81, -1.1, 34.63], [-6.66, -1.65, 33.67], [-3.81, -1.1, 31.65], [-6.66, -1.65, 30.7], [-4.72, -3.89, 29.75], [-6.52, -1.69, 27.76], [-4.78, -3.98, 26.78], [-3.81, -0.75, 25.69]], "largest_force_eV_per_A": 0.071}, "notes_on_the_results": {"warnings": ["The joined cell has rearranged, moving an atom of F in CdF₂ by 1.3 Å, and another search could end elsewhere."]}, "run_times": ["structure search with the learned potential PET-MAD and D3 (186 atoms): 584 s on 16 vCPUs (AMD EPYC).", "r²SCAN+rVV10 potentials and edges of a bulk crystal in our DFT code, 2 runs (3 atoms): 4 to 8 s each on 16 vCPUs (AMD EPYC).", "HSE06 band edges of a bulk crystal in our DFT code, 2 runs (3 atoms): 5 s each on 16 vCPUs (AMD EPYC).", "r²SCAN+rVV10 relaxation of a slab in our DFT code, 3 runs (60 to 186 atoms): 40 to 661 s each on 16 vCPUs (AMD EPYC).", "r²SCAN+rVV10 single point of a slab in our DFT code (186 atoms): 185 s on 60 vCPUs (AMD EPYC).", "r²SCAN+rVV10 single point of a slab in our DFT code, 2 runs (60 to 126 atoms): 43 to 213 s each on 16 vCPUs (AMD EPYC)."]}